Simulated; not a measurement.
{"series": "The slip by [0 0 1] on (1 1 0) in B2 RhAl, by biaxial strain", "what_changes": "the biaxial strain", "about": "These values are gathered from the members' own records, and the series may have further members that aren't given here. A pair of members is compared in the methods that have both. The methods disagree on it if two put it in opposite orders, each by more than any stated margin, and it's otherwise too close to tell if one is within that margin. Signs are counted likewise. A percentage is null where the mean size is within the margin. Agreement between methods doesn't show that they're right.", "quantities": [{"quantity": "the highest energy on the straight path, in mJ/m²", "methods_and_checks": [{"for": ["−2% of biaxial strain", "+2% of biaxial strain"], "about": "r²SCAN relaxed a member in the DFT code, with plane waves and PAW, and any other functional is a single point on that structure, scaled to its own volume but for HSE06 and TASK. The strain lies in the fault's plane, and the crystal is free along the normal. The energy of slip hasn't been checked against measurements. The effect of strain or of carriers hasn't been checked against measurements."}, {"for": ["none"], "about": "r²SCAN relaxed a member in the DFT code, with plane waves and PAW, and any other functional is a single point on that structure, scaled to its own volume but for HSE06 and TASK. The energy of slip hasn't been checked against measurements."}], "members": [{"member": "−2% of biaxial strain", "r2SCAN": 1561.0, "PBEsol": 1515.0, "RPBE": 1291.0, "LDA": 1546.0}, {"member": "none", "r2SCAN": 1561.0, "PBEsol": 1518.0, "RPBE": 1293.0, "LDA": 1550.0}, {"member": "+2% of biaxial strain", "note": "The free path has a cusp or a jump between two of its points, so its true top may lie between them.", "r2SCAN": 1548.0, "PBEsol": 1513.0, "RPBE": 1286.0, "LDA": 1547.0}], "agreement": {"margin": 5.0, "all methods": {"on_each_member's_sign": {"agree": 3, "disagree": 0}, "on_each_pair's_order": {"agree": 0, "disagree": 0, "too_close_to_tell": 3}}, "PBEsol against r2SCAN": {"on_each_member's_sign": {"agree": 3, "disagree": 0}, "on_each_pair's_order": {"agree": 0, "disagree": 0, "too_close_to_tell": 3}, "mean_difference": -41.3, "mean_absolute_difference_as_percent_of_the_mean_size": 2.7, "mean_absolute_difference_in_changes_between_members_as_percent_of_their_mean_size": 84.6}, "RPBE against r2SCAN": {"on_each_member's_sign": {"agree": 3, "disagree": 0}, "on_each_pair's_order": {"agree": 1, "disagree": 0, "too_close_to_tell": 2}, "mean_difference": -267.0, "mean_absolute_difference_as_percent_of_the_mean_size": 17.1, "mean_absolute_difference_in_changes_between_members_as_percent_of_their_mean_size": 61.5}, "LDA against r2SCAN": {"on_each_member's_sign": {"agree": 3, "disagree": 0}, "on_each_pair's_order": {"agree": 0, "disagree": 0, "too_close_to_tell": 3}, "mean_difference": -9.0, "mean_absolute_difference_as_percent_of_the_mean_size": 0.6, "mean_absolute_difference_in_changes_between_members_as_percent_of_their_mean_size": 107.7}}}]}